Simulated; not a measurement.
{"material": "Pbcn CaNb₂O₆(010) on P-43m Cu₃VS₄(110)", "family": "junctions of semiconductors and insulators", "design": {"substrate": "Cu3VS4", "film": "CaNb2O6", "fit": 1}, "method": "One abrupt interface between two stoichiometric slabs in vacuum, at 0 K, with the film strained to the substrate. Indices are on the axes of each space group's standard setting. Each crystal was relaxed beforehand in r²SCAN+rVV10 in VASP. The learned potential PET-MAD ranked its faces and endings, and with D3 chose the arrangement, and but for magnetic metals and some other magnets set the film's thinning and inner displacements and each slab's far face, which DFT holds as they are. r²SCAN+rVV10 in our DFT code (PAW, 480 eV, dipole correction) relaxed up to 6 Å on each side of the interface, and the same atoms of each slab alone, for up to three pairs of endings. The values are those of the pair with the highest work of separation less the cost of its two cuts, which is the potential's less what the bare slabs gain in DFT. Band edges are those of the unstrained bulk crystals in HSE06, plus any spin–orbit shift from r²SCAN in VASP, lined up by the atoms' potentials in each slab's middle, and followed to the interface along any field there.", "check_against_measurements": {"summary": "The valence offsets were compared with published measurements on 103 pairs, whatever face was measured, and the conduction offsets on 40, many of them derived from measured gaps. They were 0.91 and 0.93 eV off (root mean square). Half of the valence offsets were within 0.38 eV, but 19 missed by over 1 eV, and the worst by 3.9 eV. Sorted afterwards, those with a face that is said to be made neutral by a partly filled plane, or with a warning of a field, did no better than predicting no change, and those with a gap of over 6 eV were about 1.2 eV off. The work and the dipole are unchecked. About a fifth of the library was added after this comparison: most of its magnets, ordered alloys and semimetals, every crystal of over 24 atoms, and those with Pr, Nd or a noble gas.", "properties": {"valence offset": {"bar": "missed, with a mean error in a change of 0.92 eV, against a bar of 0.35 and 1.76 for predicting no change", "least_change_taken_as_resolved": "0.95 eV"}, "conduction offset": {"bar": "missed, with a mean error in a change of 0.70 eV, against a bar of 0.35 and 1.42 for predicting no change", "least_change_taken_as_resolved": "0.95 eV"}}}, "warnings": ["Only those faces of CaNb₂O₆ that have small cells were tried, so it may have one of lower energy.", "Nothing tests how far the two crystals would react in time, or whether this interface could be grown. Other faces, endings or oxygen contents can give very different values."], "caution": "Some of these results are doubtful; see the notes after them.", "substrate": {"formula": "Cu3VS4", "space_group": "P-43m", "lattice_lengths_A": [5.342, 5.342, 5.342], "face": "(110)", "cells_in_the_ending": 1, "outer_planes_before_relaxing": "CuS, CuVS₂ at 1.9 Å (the cut goes through a plane of Cu₂S₂, and leaves it partly filled, with CuS)", "on_the_relaxed_bare_face": "each element's outermost atom lies at a depth of 0.0 Å for S, 0.3 Å for Cu and 1.8 Å for V", "hse06_gap_eV": 2.0, "r2scan_rvv10_gap_without_spin_orbit_coupling_eV": 1.19, "spin_orbit_coupling_included": true, "bare_ionisation_energy_eV": 5.3, "bare_electron_affinity_eV": 3.3}, "film": {"formula": "CaNb2O6", "space_group": "Pbcn", "lattice_lengths_A": [14.981, 5.737, 5.206], "face": "(010)", "cells_in_the_ending": 1, "outer_planes_before_relaxing": "O₄, Nb₂O₂ at 0.5 Å, Ca₂ at 1.0 Å, Nb₂O₂ at 1.5 Å", "on_the_relaxed_bare_face": "each element's outermost atom lies at a depth of 0.0 Å for O, 1.4 Å for Nb and 1.6 Å for Ca", "note": "The lattice lengths are the unstrained crystal's, and the bare levels the strained film's.", "hse06_gap_eV": 5.28, "r2scan_rvv10_gap_without_spin_orbit_coupling_eV": 4.18, "spin_orbit_coupling_included": true, "bare_ionisation_energy_eV": 9.07, "bare_electron_affinity_eV": 3.78}, "fit": "1 cell of CaNb₂O₆(010) on 2 of Cu₃VS₄(110), with [001] along [001], in 80.7 Å² and 222 atoms; the film is strained by +2.6% and +0.9% in the plane and −1.3% along its normal", "values": {"valence_offset_eV": -3.26, "conduction_offset_eV": 0.02, "work_of_separation_J_per_m2": 0.81, "shortest_distance_across_A": 1.91, "interface_dipole_eV": 0.5, "alignment": "between types I and II, as the two conduction edges are nearly level"}, "standard_errors": {}, "definitions": {"valence_offset_eV": "The film's valence edge less the substrate's.", "conduction_offset_eV": "The film's conduction edge less the substrate's.", "work_of_separation_J_per_m2": "The energy to part the interface into two relaxed slabs, with the film still strained.", "shortest_distance_across_A": "The shortest distance between an atom of the substrate and one of the film.", "interface_dipole_eV": "How far joining raises the film's levels against the substrate's, from where a common vacuum level puts them."}, "search": ["the learned potential PET-MAD, with D3's dispersion, relaxed 32 placings, and has a work of separation of 0.86 J/m² for this one", "Cu₃VS₄ ends, before relaxing and in one cell of its face, in CuS, CuVS₂ at 1.9 Å (the cut goes through a plane of Cu₂S₂, and leaves it partly filled, with CuS)", "CaNb₂O₆ ends, before relaxing and in one cell of its face, in O₄, Nb₂O₂ at 0.5 Å, Ca₂ at 1.0 Å, Nb₂O₂ at 1.5 Å"], "other_endings": [], "bonding": "shortest distance across 1.91 Å (O–Cu, the film's atom first); contacts within 1.17 times their covalent radii and 0.7 Å of both atoms' shortest: O–Cu 3.7 per nm² at 1.91–2.13 Å, Nb–S 1.2 per nm² at 2.67 Å, Ca–S 2.5 per nm² at 2.89–3.24 Å", "structure": {"cell_A": [[5.342, 0.0, 0.0], [0.0, 15.11, 0.0], [0.0, 0.0, 57.6]], "symbols": "Cu S Cu V S S S Cu Cu S Cu V S S S Cu Cu S Cu V S S S Cu Cu S Cu V S S S Cu Cu S Cu V S S S Cu Cu S Cu V S S S Cu Cu S Cu V S S S Cu Cu S Cu V S S S Cu Cu S Cu V S S S Cu Cu S Cu V S S S Cu Cu S Cu V S S S Cu Cu S Cu V S S S Cu O O O O O O Nb Nb Ca Ca Nb Nb O O O O O O O O O O O O Nb Nb Ca Ca Nb Nb O O O O O O O O O O O O Nb Nb Ca Ca Nb Nb O O O O O O O O O O O O Nb Nb Ca Ca Nb Nb O O O O O O O O O O O O Nb Nb Ca Ca Nb Nb O O O O O O O O O O O O Nb Nb Ca Ca Nb Nb O O O O O O O O O O O O Nb Nb Ca Ca Nb Nb O O O O O O", "substrate_atoms": 96, "positions_from_the_learned_potential_A": [[2.9, 1.99, 7.55], [3.96, 0.12, 7.19], [5.34, 0.02, 9.0], [2.67, 15.09, 9.0], [1.36, 1.86, 9.09], [1.43, 5.79, 8.96], [3.94, 15.08, 10.8], [2.63, 5.66, 10.89], [2.69, 1.87, 10.93], [3.94, 3.78, 11.01], [0.0, 3.78, 12.81], [2.67, 3.78, 12.81], [1.4, 5.58, 12.81], [1.4, 1.98, 12.81], [3.95, 3.78, 14.61], [2.67, 1.89, 14.7], [2.67, 5.67, 14.7], [3.95, 0.0, 14.78], [0.0, 0.0, 16.59], [2.67, 0.0, 16.59], [1.4, 1.8, 16.59], [1.4, 5.75, 16.59], [3.95, 0.0, 18.39], [2.67, 5.67, 18.47], [2.67, 1.89, 18.47], [3.95, 3.78, 18.56], [0.0, 3.78, 20.36], [2.67, 3.78, 20.36], [1.4, 5.58, 20.36], [1.4, 1.98, 20.36], [3.95, 3.78, 22.16], [2.67, 1.89, 22.25], [2.67, 5.67, 22.25], [3.95, 0.0, 22.34], [0.0, 15.07, 24.13], [2.67, 0.01, 24.13], [1.35, 1.78, 24.09], [1.37, 5.76, 24.13], [3.95, 0.08, 25.92], [2.48, 5.71, 26.14], [2.46, 1.84, 26.06], [3.66, 3.77, 26.2], [5.01, 3.68, 28.01], [2.32, 3.69, 27.94], [1.08, 5.52, 28.0], [1.11, 1.92, 27.89], [3.51, 3.49, 29.79], [2.01, 5.18, 30.01], [2.9, 9.54, 7.55], [3.96, 7.68, 7.19], [5.34, 7.58, 9.0], [2.67, 7.54, 9.0], [1.36, 9.42, 9.09], [1.43, 13.35, 8.96], [3.94, 7.52, 10.8], [2.63, 13.21, 10.89], [2.69, 9.42, 10.93], [3.94, 11.33, 11.01], [0.0, 11.33, 12.81], [2.67, 11.33, 12.81], [1.4, 13.13, 12.81], [1.4, 9.53, 12.81], [3.95, 11.33, 14.61], [2.67, 9.44, 14.7], [2.67, 13.22, 14.7], [3.95, 7.55, 14.78], [0.0, 7.55, 16.59], [2.67, 7.55, 16.59], [1.4, 9.36, 16.59], [1.4, 13.31, 16.59], [3.95, 7.55, 18.39], [2.67, 13.22, 18.47], [2.67, 9.44, 18.47], [3.95, 11.33, 18.56], [0.0, 11.33, 20.36], [2.67, 11.33, 20.36], [1.4, 13.13, 20.36], [1.4, 9.53, 20.36], [3.95, 11.33, 22.16], [2.67, 9.44, 22.25], [2.67, 13.22, 22.25], [3.95, 7.55, 22.34], [0.0, 7.57, 24.15], [2.68, 7.54, 24.16], [1.44, 9.36, 24.18], [1.44, 13.29, 24.16], [3.93, 7.48, 25.96], [2.91, 13.17, 25.91], [2.83, 9.49, 26.02], [4.24, 11.31, 25.99], [0.44, 11.36, 27.69], [3.1, 11.38, 27.9], [1.81, 13.19, 27.88], [1.86, 9.63, 28.04], [4.55, 11.56, 29.53], [3.46, 13.51, 29.35], [2.49, 8.33, 50.41], [0.95, 11.92, 50.4], [3.44, 4.03, 49.98], [0.01, 1.12, 49.98], [5.25, 6.42, 49.8], [3.55, 13.83, 49.8], [1.45, 7.53, 49.26], [2.0, 12.73, 49.26], [1.73, 2.58, 49.15], [4.4, 10.13, 48.91], [4.18, 5.12, 48.81], [4.61, 0.02, 48.81], [2.55, 6.25, 48.36], [0.9, 14.0, 48.35], [0.78, 8.89, 48.25], [2.66, 11.36, 48.25], [0.36, 4.1, 48.14], [3.09, 1.04, 48.15], [0.45, 1.12, 47.31], [2.99, 4.03, 47.31], [5.27, 11.51, 47.21], [3.52, 8.74, 47.21], [3.67, 14.0, 46.92], [5.12, 6.25, 46.91], [1.93, 0.12, 46.64], [1.51, 5.02, 46.63], [1.72, 10.13, 46.46], [4.39, 2.58, 46.13], [4.66, 12.64, 45.95], [4.12, 7.61, 45.95], [1.05, 13.82, 45.65], [2.4, 6.44, 45.65], [2.56, 1.26, 45.41], [0.89, 3.88, 45.41], [3.16, 11.63, 45.28], [0.28, 8.62, 45.28], [2.97, 8.62, 44.5], [0.47, 11.63, 44.5], [3.57, 3.91, 44.35], [5.22, 1.23, 44.35], [5.05, 6.46, 44.08], [3.74, 13.79, 44.08], [1.44, 7.63, 43.83], [2.0, 12.62, 43.83], [1.73, 2.57, 43.62], [4.4, 10.13, 43.33], [4.12, 5.06, 43.11], [4.67, 0.08, 43.11], [2.38, 6.24, 42.87], [1.07, 14.01, 42.86], [0.89, 8.79, 42.59], [2.55, 11.46, 42.59], [0.3, 4.08, 42.45], [3.15, 1.06, 42.45], [0.48, 1.06, 41.67], [2.97, 4.08, 41.67], [5.23, 11.46, 41.52], [3.57, 8.79, 41.52], [3.74, 14.01, 41.25], [5.05, 6.23, 41.24], [2.0, 0.08, 41.0], [1.45, 5.06, 41.0], [1.72, 10.13, 40.78], [4.39, 2.57, 40.5], [4.67, 12.62, 40.28], [4.11, 7.63, 40.28], [1.06, 13.8, 40.03], [2.38, 6.46, 40.03], [2.55, 1.23, 39.76], [0.89, 3.91, 39.76], [3.14, 11.64, 39.62], [0.3, 8.62, 39.61], [2.97, 8.62, 38.83], [0.47, 11.63, 38.83], [3.57, 3.91, 38.69], [5.22, 1.23, 38.69], [5.05, 6.46, 38.41], [3.74, 13.79, 38.42], [1.44, 7.63, 38.17], [2.0, 12.62, 38.17], [1.73, 2.57, 37.95], [4.4, 10.13, 37.66], [4.12, 5.06, 37.45], [4.67, 0.08, 37.45], [2.38, 6.24, 37.2], [1.07, 14.01, 37.2], [0.89, 8.79, 36.92], [2.55, 11.46, 36.93], [0.3, 4.08, 36.79], [3.15, 1.06, 36.78], [0.47, 1.06, 35.96], [2.98, 4.07, 35.98], [5.26, 11.46, 35.91], [3.59, 8.8, 35.83], [3.73, 14.02, 35.61], [5.07, 6.25, 35.6], [2.0, 0.07, 35.34], [1.46, 5.08, 35.36], [1.71, 10.08, 35.19], [4.39, 2.53, 34.78], [4.65, 12.6, 34.69], [4.18, 7.64, 34.61], [1.01, 13.82, 34.35], [2.42, 6.45, 34.36], [2.54, 1.2, 34.05], [0.88, 3.91, 34.12], [3.08, 11.63, 34.1], [0.35, 8.63, 33.92], [3.05, 8.6, 33.1], [0.38, 11.62, 33.19], [3.58, 3.85, 32.98], [5.21, 1.34, 32.61], [5.16, 6.44, 32.85], [3.73, 13.71, 32.85], [1.54, 7.57, 32.48], [2.0, 12.51, 32.62], [1.68, 2.69, 32.34], [4.49, 10.04, 32.01], [4.29, 5.06, 31.87], [4.88, 14.83, 31.84], [2.7, 6.32, 31.46], [1.17, 13.91, 31.51], [0.8, 8.57, 31.23], [2.53, 11.3, 31.48], [0.52, 4.38, 31.21], [4.01, 15.06, 30.28]], "relaxed_positions_A": [[2.9, 1.99, 7.55], [3.96, 0.12, 7.19], [5.34, 0.02, 9.0], [2.67, 15.09, 9.0], [1.36, 1.86, 9.09], [1.43, 5.79, 8.96], [3.94, 15.08, 10.8], [2.63, 5.66, 10.89], [2.69, 1.87, 10.93], [3.94, 3.78, 11.01], [0.0, 3.78, 12.81], [2.67, 3.78, 12.81], [1.4, 5.58, 12.81], [1.4, 1.98, 12.81], [3.95, 3.78, 14.61], [2.67, 1.89, 14.7], [2.67, 5.67, 14.7], [3.95, 0.0, 14.78], [0.0, 0.0, 16.59], [2.67, 0.0, 16.59], [1.4, 1.8, 16.59], [1.4, 5.75, 16.59], [3.95, 0.0, 18.39], [2.67, 5.67, 18.47], [2.67, 1.89, 18.47], [3.95, 3.78, 18.56], [0.0, 3.78, 20.36], [2.67, 3.78, 20.36], [1.4, 5.58, 20.36], [1.4, 1.98, 20.36], [3.95, 3.78, 22.16], [2.67, 1.89, 22.25], [2.67, 5.67, 22.25], [3.95, 0.0, 22.34], [0.01, 15.09, 24.12], [2.67, 0.02, 24.13], [1.36, 1.79, 24.09], [1.37, 5.77, 24.13], [3.96, 0.08, 25.91], [2.5, 5.72, 26.12], [2.5, 1.85, 26.04], [3.67, 3.78, 26.19], [5.01, 3.68, 27.99], [2.32, 3.69, 27.92], [1.08, 5.53, 27.97], [1.11, 1.93, 27.85], [3.51, 3.51, 29.78], [1.99, 5.24, 29.97], [2.9, 9.54, 7.55], [3.96, 7.68, 7.19], [5.34, 7.58, 9.0], [2.67, 7.54, 9.0], [1.36, 9.42, 9.09], [1.43, 13.35, 8.96], [3.94, 7.52, 10.8], [2.63, 13.21, 10.89], [2.69, 9.42, 10.93], [3.94, 11.33, 11.01], [0.0, 11.33, 12.81], [2.67, 11.33, 12.81], [1.4, 13.13, 12.81], [1.4, 9.53, 12.81], [3.95, 11.33, 14.61], [2.67, 9.44, 14.7], [2.67, 13.22, 14.7], [3.95, 7.55, 14.78], [0.0, 7.55, 16.59], [2.67, 7.55, 16.59], [1.4, 9.36, 16.59], [1.4, 13.31, 16.59], [3.95, 7.55, 18.39], [2.67, 13.22, 18.47], [2.67, 9.44, 18.47], [3.95, 11.33, 18.56], [0.0, 11.33, 20.36], [2.67, 11.33, 20.36], [1.4, 13.13, 20.36], [1.4, 9.53, 20.36], [3.95, 11.33, 22.16], [2.67, 9.44, 22.25], [2.67, 13.22, 22.25], [3.95, 7.55, 22.34], [-0.0, 7.58, 24.15], [2.68, 7.55, 24.16], [1.44, 9.37, 24.19], [1.44, 13.3, 24.16], [3.94, 7.5, 25.96], [2.9, 13.17, 25.9], [2.82, 9.5, 26.04], [4.23, 11.33, 26.01], [0.41, 11.41, 27.73], [3.07, 11.43, 27.91], [1.79, 13.25, 27.86], [1.82, 9.67, 28.06], [4.51, 11.66, 29.57], [3.41, 13.58, 29.34], [2.48, 8.3, 50.4], [0.94, 11.88, 50.39], [3.43, 3.99, 49.97], [-0.0, 1.08, 49.97], [5.24, 6.38, 49.79], [3.54, 13.8, 49.79], [1.44, 7.49, 49.25], [1.99, 12.69, 49.25], [1.72, 2.54, 49.14], [4.39, 10.09, 48.91], [4.17, 5.09, 48.8], [4.6, -0.01, 48.8], [2.54, 6.22, 48.35], [0.89, 13.97, 48.34], [0.77, 8.85, 48.24], [2.65, 11.32, 48.24], [0.35, 4.06, 48.13], [3.08, 1.0, 48.14], [0.44, 1.08, 47.3], [2.98, 3.99, 47.31], [5.26, 11.48, 47.2], [3.51, 8.7, 47.2], [3.66, 13.96, 46.91], [5.11, 6.21, 46.9], [1.92, 0.08, 46.63], [1.5, 4.98, 46.62], [1.71, 10.09, 46.45], [4.38, 2.54, 46.12], [4.65, 12.61, 45.94], [4.12, 7.57, 45.94], [1.04, 13.78, 45.64], [2.39, 6.4, 45.64], [2.55, 1.22, 45.4], [0.88, 3.85, 45.4], [3.16, 11.6, 45.27], [0.27, 8.58, 45.27], [2.96, 8.58, 44.49], [0.46, 11.6, 44.49], [3.56, 3.87, 44.34], [5.21, 1.2, 44.34], [5.04, 6.43, 44.07], [3.73, 13.76, 44.07], [1.44, 7.6, 43.82], [1.99, 12.58, 43.82], [1.72, 2.53, 43.61], [4.39, 10.09, 43.32], [4.11, 5.03, 43.1], [4.66, 0.04, 43.1], [2.37, 6.2, 42.86], [1.06, 13.98, 42.85], [0.88, 8.75, 42.58], [2.55, 11.42, 42.58], [0.29, 4.04, 42.44], [3.14, 1.03, 42.44], [0.47, 1.03, 41.66], [2.96, 4.04, 41.66], [5.22, 11.43, 41.51], [3.56, 8.75, 41.51], [3.73, 13.98, 41.24], [5.04, 6.2, 41.23], [1.99, 0.04, 40.99], [1.44, 5.03, 41.0], [1.71, 10.09, 40.77], [4.38, 2.53, 40.49], [4.66, 12.58, 40.27], [4.1, 7.6, 40.27], [1.05, 13.76, 40.02], [2.37, 6.42, 40.02], [2.54, 1.19, 39.75], [0.88, 3.87, 39.75], [3.13, 11.6, 39.61], [0.29, 8.58, 39.6], [2.96, 8.58, 38.82], [0.46, 11.6, 38.82], [3.56, 3.87, 38.68], [5.21, 1.2, 38.68], [5.04, 6.43, 38.4], [3.73, 13.76, 38.41], [1.44, 7.6, 38.16], [1.99, 12.58, 38.16], [1.72, 2.53, 37.94], [4.39, 10.09, 37.66], [4.11, 5.03, 37.44], [4.66, 0.04, 37.44], [2.37, 6.2, 37.19], [1.06, 13.98, 37.19], [0.88, 8.75, 36.91], [2.55, 11.42, 36.92], [0.29, 4.04, 36.78], [3.14, 1.03, 36.77], [0.47, 1.02, 35.97], [2.98, 4.04, 35.98], [5.24, 11.42, 35.9], [3.58, 8.76, 35.83], [3.71, 13.99, 35.61], [5.07, 6.21, 35.59], [1.99, 0.02, 35.32], [1.45, 5.05, 35.34], [1.7, 10.04, 35.15], [4.39, 2.5, 34.77], [4.62, 12.55, 34.66], [4.17, 7.62, 34.58], [0.99, 13.78, 34.36], [2.42, 6.41, 34.35], [2.54, 1.16, 34.04], [0.88, 3.86, 34.11], [3.04, 11.61, 34.12], [0.35, 8.59, 33.93], [3.04, 8.57, 33.1], [0.34, 11.58, 33.19], [3.58, 3.82, 32.98], [5.2, 1.29, 32.64], [5.15, 6.41, 32.83], [3.69, 13.67, 32.83], [1.53, 7.52, 32.46], [1.97, 12.49, 32.59], [1.69, 2.63, 32.31], [4.47, 10.01, 31.94], [4.3, 5.0, 31.85], [4.82, 14.81, 31.8], [2.69, 6.29, 31.47], [1.12, 13.87, 31.5], [0.8, 8.54, 31.23], [2.48, 11.23, 31.5], [0.54, 4.33, 31.24], [3.92, 15.15, 30.29]], "largest_force_eV_per_A": 0.051}, "notes_on_the_results": {"warnings": ["Cu₃VS₄'s bare levels, and so the dipole, are those of its partly filled plane, and may be far from a real surface's. So may the line-up, where the crystals hardly bond.", "The joined cell has rearranged, moving an atom of O in CaNb₂O₆ by 1.5 Å, and another search could end elsewhere.", "Alone, the slab of CaNb₂O₆ has rearranged, moving an atom of O by 1.3 Å, much as in the joined cell. Its bare levels are that slab's, and the work is measured against it."]}, "run_times": ["structure search with the learned potential PET-MAD and D3 (222 atoms): 626 s on 16 vCPUs (AMD EPYC).", "r²SCAN+rVV10 potentials and edges of a bulk crystal in our DFT code, 2 runs (8 to 36 atoms): 8 to 12 s each on 16 vCPUs (AMD EPYC).", "HSE06 band edges of a bulk crystal in our DFT code (8 atoms): 13 s on 16 vCPUs (AMD EPYC).", "HSE06 band edges of a bulk crystal in our DFT code (36 atoms): 21 s on 60 vCPUs (AMD EPYC).", "r²SCAN+rVV10 relaxation of a slab in our DFT code, 3 runs (96 to 222 atoms): 109 to 1,895 s each on 16 vCPUs (AMD EPYC).", "r²SCAN+rVV10 single point of a slab in our DFT code, 3 runs (96 to 222 atoms): 90 to 422 s each on 16 vCPUs (AMD EPYC, Intel Xeon)."]}